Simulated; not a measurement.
{"formula": "Y2MnGe3", "space_group": "Pmm2", "property": "orbital make-up of the electronic states", "method": {"name": "r²SCAN, with Löwdin's projections of the states", "program": "our DFT code", "known_error": "In our tests on 61 crystals, our DFT code and VASP agreed within 0.05 eV on a centre and 1 point on a share nine times in ten, but another choice of orbitals often changes a share by 10 to 60% of itself, and typically moves a centre by 0.1 eV, or by 0.3 for an early metal's d and 0.7 for a metal's p."}, "notes": ["Our DFT code projects the states on free atoms' orbitals, made orthogonal by Löwdin's method, and our own script averages over energy, so counts and shares are approximate.", "A shell's centre is the mean energy of the middle 80% of its filled states, over all its element's atoms, and its marks are the means around their 10% and 90% points. Its count includes its share of the bonds, so a formally empty shell has one too.", "Energies are from the Fermi level, and states are counted down to −12 eV, or −17 for Y 4d, Ge 4s and Ge 4p. A shell may have gaps between its marks, so its centre is a mean and needn't be a level. Weight in a distant band can pull a mark far out, and the centre too.", "Densities of states are of both spins, and are converged to about 5%, except beside narrow peaks and in dips. Those at the Fermi level are averaged over about 0.1 eV, so beside a steep edge they take in its tail.", "The rest of the states lies in shells that aren't named, such as most elements' outer s, or in no orbital, as between the atoms. Most metals' empty p shells aren't projected on, so their neighbours' counts and shares take in part of that weight.", "The d shell of Y is wide enough to take in part of the neighbours' states, so its weight in the filled states and at the Fermi level can be too high.", "The remaining notes are on the crystal's structure and ground state.", "r²SCAN can give a metal moments that are too large, or that the real one lacks, and can choose the wrong order."], "caution": "The crystal's structure or ground state is in some doubt; see the notes after the results.", "structure": {"cell": {"a": 4.029, "b": 4.289, "c": 7.249}, "sites": [["Y", "1a", 0, 0, 0], ["Y", "1b", 0, 0.5, 0.5107], ["Mn", "1c", 0.5, 0, 0.3345], ["Ge", "1c", 0.5, 0, 0.6664], ["Ge", "1d", 0.5, 0.5, 0.1806], ["Ge", "1d", 0.5, 0.5, 0.8414]], "relaxed_in": "r²SCAN", "starting_structure": "a guess, made by putting other elements into a known structure and scaling its cell"}, "values": {"filled_shells": {"Y 4d": {"electrons_per_atom": 2.1, "centre_eV": -2.49, "lower_mark_eV": -7.9, "upper_mark_eV": -0.4}, "Mn 3d": {"electrons_per_atom": 5.6, "centre_eV": -3.13, "lower_mark_eV": -4.3, "upper_mark_eV": -1.1}, "Ge 4s": {"electrons_per_atom": 1.3, "centre_eV": -9.27, "lower_mark_eV": -11.7, "upper_mark_eV": -4.1}, "Ge 4p": {"electrons_per_atom": 3.0, "centre_eV": -3.45, "lower_mark_eV": -7.4, "upper_mark_eV": -1.2}}, "states_at_the_fermi_level_per_eV_per_atom": 0.47, "mean_states_per_eV_per_atom_in_ranges_from_the_fermi_level": {"−1.5 to 0 eV": 0.45, "−0.3 to 0 eV": 0.42, "0 to 0.3 eV": 0.46, "0 to 1.5 eV": 0.6}, "shares_at_the_fermi_level_percent": {"Y 4d": 44, "Mn 3d": 22, "Ge 4p": 20, "Ge 4s": 5, "the rest": 9}, "states_at_the_fermi_level_per_eV_per_atom_of_its_element": {"Y 4d": 0.63, "Mn 3d": 0.63, "Ge 4s": 0.044, "Ge 4p": 0.19}}, "ground_state": {"method": "r²SCAN", "program": "our DFT code", "energy_above_hull_meV_per_atom": 133, "magnetic_order": "ferromagnetic", "kind_of_order_is_decided_in_this_method": false}, "notes_on_the_results": {"notes": ["Within 1.5 eV of the Fermi level the density of states, per eV and atom and averaged over about 0.1 eV, is highest (0.84) at +0.70 eV. Within 1.5 eV of the Fermi level it is lowest (0.29) at −0.45 eV.", "The remaining notes are on the crystal's structure and ground state.", "The magnetic order is undecided, since the lowest states are too close to rank with confidence."]}, "run_times": {"this_property": ["Our DFT code, r²SCAN single point with density of states (6 atoms, 360 k-points, 2,160-point k-mesh for the density of states, spin-polarised): 53 s on 16 vCPUs (AMD EPYC)."]}}